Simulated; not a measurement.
{"property": "segregation of a dopant, solute or vacancy to a planar fault", "host": "W", "host_structure": "bcc", "fault": "top of the slip by 1/2[1 -1 1] on (1 1 0)", "guest": "Ru on a site of W", "series": ["Guests on sites of W at the top of the slip by 1/2[1 -1 1] on (1 1 0) in bcc W"], "definition": "A segregation energy is that of the cell with the guest at a site, less that with it at the reference, 10.2 Å from the fault's middle. A negative one means that the fault binds the guest. The crystal has slipped by 0.50 of the vector, where its energy is highest, so a negative one lowers the barrier to slip.", "method": "r²SCAN, with plane waves and PAW, in a fixed periodic cell of 120 sites, in which the faults lie 23 Å apart and the guest 9.0 Å from its images. The learned potential PET-MAD, which knows no charge, relaxed 15 starts, with the guest or its neighbours pushed off each site. r²SCAN relaxed every atom, from each ideal site, keeping each start's symmetry, with each atomic plane's centre held sideways. The plane waves faded out smoothly about a cutoff of 450 eV, with Gaussian smearing of 0.2 eV, and energies are taken to zero width. It was relaxed on 4×3×1 k-points, and its energy is on 7×6×2 (generalised). The DFT code's search for lower electronic states ran on each final structure, on the coarser mesh, and included magnetic ones. PBEsol and RPBE repeated the main sites as single points on r²SCAN's structures, at 360 and 360 eV. The structures were scaled by 0.995 for PBEsol and 1.009 for RPBE, which brings the pure host to that functional's own volume. There is no spin–orbit coupling, and no vibration or temperature. Neighbours are listed out to 3.35 Å, or to 1.22 times the nearest one's distance if that is more.", "known_errors": "These segregation energies haven't been checked against measurements. Wider or longer cells, or denser k-meshes, moved the energies of ten substitutional solutes in nonmagnetic elemental metals by 0.005 eV (5%) on average, and at most by 0.02. Larger cells weren't tried in compounds. A search with three times the starts and no symmetry changed one of 13 cases drawn at random, none of them an interstitial, by over 0.01 eV. That was Ni in TiN, by 0.06, which can leave its site in several directions. A metal's expansion is an estimate, corrected by the finer mesh's stress and a guessed stiffness, and can differ by 0.05 Å from its relaxed structure's.", "segregation_energy_on_the_site_nearest_the_fault's_middle_eV": {"r2SCAN": -0.764, "PBEsol": -0.725, "RPBE": -0.715}, "agreement": "The methods agree on the sign. They span 0.049, or 7% of their mean size.", "sites": [{"height_ang": -1.22, "segregation_energy_eV": {"r2SCAN": -0.764, "PBEsol": -0.725, "RPBE": -0.715}, "r2SCAN": {"without_the_guest": {"neighbours_ang": "6 W at 2.744, 2 W at 2.796, 4 W at 3.169", "bader_charge_e": 0.0}, "neighbours_ang": "2 W at 2.649, 2 W at 2.739, 2 W at 2.755, 1 W at 2.838, 1 W at 2.843, 2 W at 3.074, 1 W at 3.129, 1 W at 3.134", "move_off_the_site_ang": 0.12, "bader_charge_e": -0.75, "segregation_on_the_coarser_mesh_eV": -0.761}}, {"height_ang": -3.46, "segregation_energy_eV": {"r2SCAN": -0.293, "PBEsol": -0.265, "RPBE": -0.266}, "r2SCAN": {"without_the_guest": {"neighbours_ang": "2 W at 2.738, 6 W at 2.744, 2 W at 3.164, 4 W at 3.169", "bader_charge_e": 0.0}, "neighbours_ang": "5 W at 2.751, 1 W at 2.754, 2 W at 2.761, 2 W at 3.132, 4 W at 3.142", "move_off_the_site_ang": 0.0, "bader_charge_e": -0.74, "segregation_on_the_coarser_mesh_eV": -0.284}}, {"height_ang": -5.69, "segregation_energy_eV": {"r2SCAN": -0.048}, "r2SCAN": {"without_the_guest": {"neighbours_ang": "2 W at 2.738, 6 W at 2.744, 4 W at 3.166, 2 W at 3.169", "bader_charge_e": 0.0}, "neighbours_ang": "2 W at 2.742, 4 W at 2.753, 2 W at 2.758, 2 W at 3.132, 3 W at 3.146, 1 W at 3.150", "move_off_the_site_ang": 0.01, "bader_charge_e": -0.75, "segregation_on_the_coarser_mesh_eV": -0.041}}, {"height_ang": -7.93, "segregation_energy_eV": {"r2SCAN": 0.0}, "r2SCAN": {"without_the_guest": {"neighbours_ang": "8 W at 2.745, 6 W at 3.169", "bader_charge_e": 0.0}, "neighbours_ang": "7 W at 2.753, 1 W at 2.756, 6 W at 3.143", "move_off_the_site_ang": 0.0, "bader_charge_e": -0.75, "segregation_on_the_coarser_mesh_eV": 0.02}}, {"height_ang": -10.18, "role": "the reference", "stands_at_eV": 0.0, "r2SCAN": {"without_the_guest": {"neighbours_ang": "8 W at 2.744, 6 W at 3.169", "bader_charge_e": 0.0}, "neighbours_ang": "7 W at 2.753, 1 W at 2.756, 6 W at 3.142", "move_off_the_site_ang": 0.0, "bader_charge_e": -0.75}}], "change_in_the_fault's_energy_for_each_percent_of_those_sites_mJ_per_m2": {"about": "It's an estimate for dilute guests spread at random, with no segregation. One part sums the energies on the 6 atomic planes of W nearest the fault, and is uncertain by about 0.7, from the reference alone. The other is from the clean fault's energies in the DFT code under biaxial strains of ±2%, as each per cent changes the lattice by −0.039%, taken as alike along all axes.", "r2SCAN": -50.7, "its_parts": {"from_the_sites": -49.9, "from_the_lattice": -0.8}}, "relaxation_volume_at_the_reference_from_the_cell's_pressure_r2SCAN_ang3": -1.9, "clean_fault_r2SCAN": {"energy_mJ_per_m2": 1942, "expansion_along_the_normal_ang": 0.18, "volume_for_each_site_ang3": 16.04}, "perfect_crystal_r2SCAN": {"space_group": "Im-3m (229)", "unstrained_cell_to_which_the_indices_refer": {"a_ang": 3.169, "b_ang": 3.169, "c_ang": 3.169, "alpha": 90.0, "beta": 90.0, "gamma": 90.0}, "bulk_modulus_at_fixed_shape_and_sites_GPa": 319}, "structures_r2SCAN": {"about": "The atoms are those nearest the guest, in Å from it, with z along the fault's normal.", "cell_ang": [[7.318, -5.175, 0.0], [1.83, 10.35, 0.0], [0.457, -1.294, 22.59]], "at_a_height_of_-1.22_ang": ["Ru 0.000 0.000 0.000", "W -0.919 -1.296 -2.118", "W 0.924 1.297 -2.117", "W -0.908 2.578 0.146", "W 0.912 -2.578 0.146", "W -2.751 0.006 0.122", "W 2.753 -0.006 0.126", "W -1.360 0.014 2.491", "W 1.363 -0.013 2.495", "W -1.820 1.290 -2.113", "W 1.824 -1.290 -2.113", "W -1.807 -2.551 0.128", "W 1.812 2.553 0.130", "W -0.466 -2.610 2.580", "W 0.469 2.610 2.582", "W -2.277 2.581 2.558", "W 2.284 -2.580 2.555", "W 0.002 0.001 -4.347", "W 0.000 -3.874 -2.112", "W 0.004 3.875 -2.111", "W -3.654 -1.292 -2.114", "W 3.657 1.293 -2.114", "W 3.662 -2.586 0.116", "W 4.111 0.007 2.555", "W -3.198 -2.590 2.557", "W 3.203 2.592 2.556", "W 0.457 -1.285 4.776", "W -0.453 1.286 4.777"], "at_the_reference": ["Ru 0.000 0.000 0.000", "W -0.918 -1.298 -2.246", "W 0.918 1.300 -2.246", "W -0.918 -1.298 2.248", "W 0.919 -2.595 -0.001", "W 0.917 1.301 2.248", "W -0.919 2.597 -0.001", "W 2.755 0.001 0.000", "W -2.756 0.003 -0.001", "W -1.814 -2.563 -0.001", "W 1.815 -1.282 -2.220", "W -1.815 1.285 -2.220", "W 1.814 2.566 -0.001", "W -1.816 1.285 2.222", "W 1.816 -1.283 2.223", "W 0.000 0.002 4.473", "W 0.000 -3.876 -2.236", "W 0.000 0.002 -4.475", "W -3.656 -1.290 -2.236", "W 0.000 -3.875 2.237", "W 3.655 1.293 -2.236", "W -3.656 -1.291 2.237", "W -0.001 3.878 -2.236", "W 3.655 1.294 2.237", "W 0.000 3.878 2.238", "W 3.659 -2.586 -0.001"]}, "run_times": ["r²SCAN relaxation of the perfect crystal, in the DFT code (1 atoms): 11 s on 8 vCPUs (AMD EPYC).", "r²SCAN single points of the perfect crystal, in the DFT code (10 atoms): 65 s on 8 vCPUs (AMD EPYC).", "r²SCAN relaxations and single points along a slip, in the DFT code (10 atoms): 634 s on 16 vCPUs (AMD EPYC).", "a search of a guest's sites and forms on the learned potential PET-MAD (120 atoms): 32 s on 16 vCPUs (Intel Xeon).", "r²SCAN runs of the wide cell without a guest, in the DFT code, 2 runs (120 atoms): 329 to 864 s each on 16 vCPUs (AMD EPYC, Intel Xeon).", "r²SCAN relaxation and single point of a guest at one site, in the DFT code, 5 runs (120 atoms): 1,388 to 3,957 s each on 16 vCPUs (AMD EPYC 9755, AMD EPYC 9R45, Intel Xeon, Intel Xeon 6975P-C).", "PBEsol search for the perfect crystal's volume, in the DFT code (1 atoms): 5 s on 8 vCPUs (AMD EPYC).", "PBEsol single points on r²SCAN's structures, in the DFT code, 3 runs (120 atoms): 754 to 850 s each on 16 vCPUs (Intel Xeon 6975P-C).", "RPBE search for the perfect crystal's volume, in the DFT code (1 atoms): 5 s on 8 vCPUs (AMD EPYC).", "RPBE single points on r²SCAN's structures, in the DFT code, 3 runs (120 atoms): 784 to 1,545 s each on 16 vCPUs (AMD EPYC 9755, Intel Xeon 6975P-C)."]}